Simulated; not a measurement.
{"material": "amorphous Si₆₄Al₃₆ oxynitride with 35% N", "family": "silicate, aluminate and oxynitride glasses", "design": {"Al": 36, "Mg": 0, "Sr": 0, "La": 0, "Y": 0, "Sc": 0, "Ta": 0, "Ti": 0, "nitrogen": 35}, "nominal_atomic_percent": {"Si": 25.11, "Al": 14.12, "O": 39.5, "N": 21.27}, "method": "One small cell of this glass, which a learned potential quenched from the melt. r²SCAN in the DFT code relaxed the atoms without spin, in a cell whose volume the potential had set, and HSE06 was run on the result. A gap lies between a cell's highest filled and lowest empty levels at Γ, so tail and defect states count. The formation energy is from the elements' crystals and O₂ and N₂ molecules, with no correction. The quench is many orders of magnitude faster than any real melt's, and the glass has no hydrogen or pores, so a deposited film may be denser or lighter. This composition may crystallise, unmix or lose nitrogen when it is really melted.", "check_against_measurements": "None of these values has been checked against measurements.", "atoms_in_the_cell": {"Al": 11, "N": 17, "O": 31, "Si": 20}, "shows_crystalline_order": false, "formation_energy_ev_per_atom": -2.242, "r2scan_gap_ev": 3.864, "hse06_gap_ev": 4.804, "relaxation": {"converged": true, "steps": 6, "energy_change_ev": -0.091, "largest_force_left_ev_per_angstrom": 0.022}, "structure_from_the_learned_potential": {"cubic_cell_side_angstrom": 9.892, "positions_angstrom": {"Al": [[2.827, 1.013, 4.218], [6.34, 3.802, 9.278], [4.393, 8.725, 6.349], [0.964, 6.264, 3.193], [1.569, 3.881, 1.68], [3.254, 4.53, 8.28], [2.673, 2.112, 0.113], [4.806, 3.776, 3.924], [0.144, 6.813, 7.3], [5.197, 6.801, 9.024], [6.649, 2.145, 1.858]], "N": [[2.008, 5.46, 4.528], [0.787, 3.557, 3.316], [9.422, 2.647, 7.657], [8.389, 2.785, 2.172], [4.738, 5.303, 2.819], [2.693, 8.222, 0.667], [1.476, 7.751, 6.278], [3.582, 5.754, 9.691], [5.379, 8.373, 0.13], [3.268, 0.034, 5.65], [9.014, 5.711, 3.167], [5.842, 6.419, 7.29], [8.332, 3.54, 4.977], [8.041, 0.67, 4.75], [6.178, 8.898, 6.246], [1.072, 2.376, 0.846], [6.643, 6.836, 4.532]], "O": [[9.79, 5.144, 6.775], [1.474, 5.711, 1.474], [5.972, 5.443, 0.11], [9.054, 8.204, 3.923], [9.682, 0.442, 2.497], [4.945, 3.936, 8.073], [0.948, 6.699, 8.933], [6.417, 1.813, 6.121], [0.905, 0.223, 4.771], [3.63, 0.733, 9.648], [2.914, 5.51, 6.951], [9.057, 0.88, 0.062], [5.603, 3.336, 1.021], [1.547, 2.89, 5.9], [8.05, 0.336, 7.623], [3.243, 2.841, 4.101], [4.028, 7.169, 5.137], [3.873, 8.364, 8.021], [6.303, 0.403, 1.868], [1.279, 0.613, 7.353], [2.343, 2.947, 8.355], [4.686, 8.085, 2.752], [3.27, 3.609, 1.111], [5.228, 4.396, 5.463], [6.096, 2.559, 3.6], [7.222, 7.72, 2.107], [1.898, 7.766, 3.17], [3.05, 0.262, 2.675], [7.28, 4.208, 7.399], [7.179, 2.318, 9.263], [8.419, 7.391, 6.798]], "Si": [[3.868, 9.048, 9.521], [7.172, 0.327, 6.262], [6.894, 7.35, 6.271], [6.034, 8.731, 1.627], [5.055, 6.715, 3.81], [2.099, 6.651, 0.172], [2.954, 8.593, 2.321], [9.562, 1.678, 1.421], [7.976, 7.046, 3.428], [8.447, 1.551, 8.62], [1.856, 3.786, 4.578], [4.607, 4.786, 1.131], [8.77, 3.932, 6.65], [5.79, 4.787, 6.884], [9.355, 9.808, 3.971], [2.547, 6.494, 5.746], [1.165, 2.252, 7.343], [9.008, 3.963, 3.366], [7.26, 2.222, 4.763], [1.712, 9.45, 6.133]]}}, "structure_relaxed_by_dft": {"cubic_cell_side_angstrom": 9.892, "positions_angstrom": {"Al": [[2.79, 0.994, 4.199], [6.341, 3.796, 9.284], [4.408, 8.764, 6.365], [0.961, 6.253, 3.184], [1.564, 3.878, 1.672], [3.262, 4.528, 8.272], [2.662, 2.094, 0.134], [4.8, 3.768, 3.939], [0.139, 6.815, 7.296], [5.231, 6.784, 9.042], [6.641, 2.12, 1.856]], "N": [[2.006, 5.467, 4.537], [0.779, 3.577, 3.31], [9.418, 2.648, 7.675], [8.374, 2.771, 2.176], [4.74, 5.301, 2.835], [2.687, 8.22, 0.66], [1.482, 7.753, 6.287], [3.594, 5.745, 9.695], [5.385, 8.377, 0.118], [3.271, 0.038, 5.63], [9.011, 5.712, 3.166], [5.85, 6.428, 7.298], [8.328, 3.546, 4.976], [8.062, 0.675, 4.761], [6.184, 8.918, 6.259], [1.056, 2.375, 0.849], [6.646, 6.846, 4.54]], "O": [[9.784, 5.152, 6.755], [1.482, 5.706, 1.465], [5.995, 5.428, 0.142], [9.047, 8.203, 3.932], [9.706, 0.436, 2.491], [4.959, 3.941, 8.064], [0.975, 6.674, 8.909], [6.432, 1.817, 6.117], [0.915, 0.221, 4.762], [3.642, 0.739, 9.639], [2.951, 5.517, 6.944], [9.019, 0.868, 0.08], [5.6, 3.318, 1.021], [1.514, 2.92, 5.908], [8.058, 0.335, 7.622], [3.223, 2.839, 4.104], [4.033, 7.175, 5.137], [3.833, 8.389, 8.013], [6.303, 0.385, 1.883], [1.276, 0.619, 7.34], [2.337, 2.952, 8.366], [4.674, 8.084, 2.747], [3.267, 3.597, 1.135], [5.274, 4.387, 5.461], [6.083, 2.545, 3.598], [7.205, 7.702, 2.106], [1.884, 7.764, 3.173], [3.029, 0.265, 2.651], [7.296, 4.241, 7.409], [7.165, 2.314, 9.248], [8.426, 7.413, 6.784]], "Si": [[3.87, 9.044, 9.51], [7.185, 0.34, 6.262], [6.892, 7.369, 6.283], [6.032, 8.719, 1.624], [5.059, 6.734, 3.81], [2.103, 6.644, 0.165], [2.929, 8.585, 2.312], [9.551, 1.669, 1.422], [7.974, 7.047, 3.426], [8.436, 1.542, 8.627], [1.84, 3.798, 4.579], [4.616, 4.778, 1.133], [8.771, 3.932, 6.657], [5.805, 4.797, 6.887], [9.358, 9.803, 3.961], [2.558, 6.504, 5.743], [1.159, 2.255, 7.346], [8.998, 3.961, 3.366], [7.273, 2.216, 4.751], [1.723, 9.445, 6.122]]}}, "run_times": ["a learned potential's quench at 7 K/ps in LAMMPS, 4 melts to a run, 4 runs (400 to 403 atoms): 3,383 to 5,496 s each on 4 vCPUs (AMD EPYC).", "a learned potential's quench of 6 small cells in LAMMPS (79 atoms): 318 s on 4 vCPUs (AMD EPYC).", "r²SCAN relaxation, 6 runs (79 atoms): 12 to 30 s each on 16 vCPUs (AMD EPYC, Intel Xeon).", "r²SCAN single point, 6 runs (79 atoms): 5 to 12 s each on 16 vCPUs (AMD EPYC, Intel Xeon).", "HSE06 single point, 6 runs (79 atoms): 12 to 18 s each on 16 vCPUs (AMD EPYC, Intel Xeon)."]}